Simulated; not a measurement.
{"series": "Ordered monolayers: R = butyl; hydroxylated monoclinic ZrO₂(-111), with 4.5 bridging OH per nm²; 2.25 molecules per nm²", "what_changes": "the head", "about": "These values are gathered from the members' own records, and the series may have further members that aren't given here. A pair of members is compared in the methods that have both. The methods disagree on it if two put it in opposite orders, each by more than any stated margin, and it's otherwise too close to tell if one is within that margin. Signs are counted likewise. A percentage is null where the mean size is within the margin. Agreement between methods doesn't show that they're right.", "quantities": [{"quantity": "the energy of the equation, per molecule, in eV", "methods_and_checks": ["Plane-wave PAW DFT in VASP 6.6.1, at 0 K with no vibrations. rev-vdW-DF2 relaxed the structures, and r²SCAN+rVV10, optB88-vdW and BEEF-vdW are single points on those. These calculations missed our marks against measured monolayers, as their changes of work function are off by 69 to 87%, mostly too negative, and their energies are unchecked. A second, harder search of 55 random layers found a packing over 0.1 eV lower for 3 of them, by up to 0.3 eV (16%). It moved their changes of work function, which depend strongly on the packing, by about 0.14 eV (12%) on average, and by up to 1.6 eV."], "members": [{"member": "O–H* + R–Si(OH)₃ → O–Si(OH)₂R* + H₂O", "note": "Protons moved as it relaxed. In each cell the molecules have given 1 to the face, where by the equation they give none. The values are of the relaxed structure. Protons have made water of 1 of the face's own O in each cell, which stays in the layer. One of the face's O has moved by 1.0 Å under the layer, and the values include that change of the face.", "rev-vdW-DF2": -1.75, "r²SCAN+rVV10": -1.86, "optB88-vdW": -1.94, "BEEF-vdW": -1.38}, {"member": "O–H* + R–SiMe₂(NMe₂) → O–SiMe₂R* + HNMe₂", "note": "One of the face's O has moved by 2.1 Å under the layer, and the values include that change of the face.", "rev-vdW-DF2": -1.12, "r²SCAN+rVV10": -1.22, "optB88-vdW": -1.38, "BEEF-vdW": -1.03}], "agreement": {"margin": 0.1, "all methods": {"on_each_member's_sign": {"agree": 2, "disagree": 0}, "on_each_pair's_order": {"agree": 1, "disagree": 0}}, "r²SCAN+rVV10 against rev-vdW-DF2": {"on_each_member's_sign": {"agree": 2, "disagree": 0}, "on_each_pair's_order": {"agree": 1, "disagree": 0}, "mean_difference": -0.105, "mean_absolute_difference_as_percent_of_the_mean_size": 7.3, "mean_absolute_difference_in_changes_between_members_as_percent_of_their_mean_size": 1.6}, "optB88-vdW against rev-vdW-DF2": {"on_each_member's_sign": {"agree": 2, "disagree": 0}, "on_each_pair's_order": {"agree": 1, "disagree": 0}, "mean_difference": -0.225, "mean_absolute_difference_as_percent_of_the_mean_size": 15.7, "mean_absolute_difference_in_changes_between_members_as_percent_of_their_mean_size": 11.1}, "BEEF-vdW against rev-vdW-DF2": {"on_each_member's_sign": {"agree": 2, "disagree": 0}, "on_each_pair's_order": {"agree": 1, "disagree": 0}, "mean_difference": 0.23, "mean_absolute_difference_as_percent_of_the_mean_size": 16.0, "mean_absolute_difference_in_changes_between_members_as_percent_of_their_mean_size": 44.4}}}, {"quantity": "the change of work function, in eV", "methods_and_checks": ["Plane-wave PAW DFT in VASP 6.6.1, at 0 K with no vibrations. rev-vdW-DF2 relaxed the structures, and r²SCAN+rVV10, optB88-vdW and BEEF-vdW are single points on those. These calculations missed our marks against measured monolayers, as their changes of work function are off by 69 to 87%, mostly too negative, and their energies are unchecked. A second, harder search of 55 random layers found a packing over 0.1 eV lower for 3 of them, by up to 0.3 eV (16%). It moved their changes of work function, which depend strongly on the packing, by about 0.14 eV (12%) on average, and by up to 1.6 eV."], "members": [{"member": "O–H* + R–Si(OH)₃ → O–Si(OH)₂R* + H₂O", "note": "Protons moved as it relaxed. In each cell the molecules have given 1 to the face, where by the equation they give none. The values are of the relaxed structure. Protons have made water of 1 of the face's own O in each cell, which stays in the layer. One of the face's O has moved by 1.0 Å under the layer, and the values include that change of the face.", "rev-vdW-DF2": -0.7, "r²SCAN+rVV10": -0.65, "optB88-vdW": -0.7, "BEEF-vdW": -0.66}, {"member": "O–H* + R–SiMe₂(NMe₂) → O–SiMe₂R* + HNMe₂", "note": "One of the face's O has moved by 2.1 Å under the layer, and the values include that change of the face.", "rev-vdW-DF2": 0.12, "r²SCAN+rVV10": 0.17, "optB88-vdW": 0.13, "BEEF-vdW": 0.15}], "agreement": {"margin": 0.3, "all methods": {"on_each_member's_sign": {"agree": 1, "disagree": 0, "too_close_to_tell": 1}, "on_each_pair's_order": {"agree": 1, "disagree": 0}}, "r²SCAN+rVV10 against rev-vdW-DF2": {"on_each_member's_sign": {"agree": 1, "disagree": 0, "too_close_to_tell": 1}, "on_each_pair's_order": {"agree": 1, "disagree": 0}, "mean_difference": 0.05, "mean_absolute_difference_as_percent_of_the_mean_size": 12.2, "mean_absolute_difference_in_changes_between_members_as_percent_of_their_mean_size": 0.0}, "optB88-vdW against rev-vdW-DF2": {"on_each_member's_sign": {"agree": 1, "disagree": 0, "too_close_to_tell": 1}, "on_each_pair's_order": {"agree": 1, "disagree": 0}, "mean_difference": 0.005, "mean_absolute_difference_as_percent_of_the_mean_size": 1.2, "mean_absolute_difference_in_changes_between_members_as_percent_of_their_mean_size": 1.2}, "BEEF-vdW against rev-vdW-DF2": {"on_each_member's_sign": {"agree": 1, "disagree": 0, "too_close_to_tell": 1}, "on_each_pair's_order": {"agree": 1, "disagree": 0}, "mean_difference": 0.035, "mean_absolute_difference_as_percent_of_the_mean_size": 8.5, "mean_absolute_difference_in_changes_between_members_as_percent_of_their_mean_size": 1.2}}}]}